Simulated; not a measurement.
{"series": "Defects on a site of Hf in monoclinic HfO2, at the charge -3", "what_changes": "the guest", "about": "These values are gathered from the members' own records, and the series may have further members that aren't given here. A pair of members is compared in the methods that have both. The methods disagree on it if two put it in opposite orders, each by more than any stated margin, and it's otherwise too close to tell if one is within that margin. Signs are counted likewise. A percentage is null where the mean size is within the margin. Agreement between methods doesn't show that they're right.", "quantities": [{"quantity": "the relaxation volume with the Fermi level tied to the valence band's edge, in Å³", "methods_and_checks": ["Plane-wave PAW DFT, from supercells' stresses, with each method on its own lattice. Against measurements, and as a share of their mean size, HSE06 missed the volumes of 12 dopants in Si, Ge, GaAs and diamond by 20% on average, the pressure shifts of 16 levels in Si, Ge, GaAs and InP by 19%, and the traceless dipoles of 6 defects in Si and diamond by 26%, with every clear sign right. Most of those levels' shifts are largely the band's own. No other host was checked, and so no oxide or nitride."], "members": [{"member": "Ag on a site of Hf", "HSE06": 12.6, "DD-r²SCAN": 13.9, "r²SCAN": 13.5}, {"member": "Cu on a site of Hf", "HSE06": 8.6, "DD-r²SCAN": 9.8, "r²SCAN": 10.0}, {"member": "Li on a site of Hf", "HSE06": 5.6, "DD-r²SCAN": 7.7, "r²SCAN": 6.9}, {"member": "Na on a site of Hf", "HSE06": 8.8, "DD-r²SCAN": 10.4, "r²SCAN": 9.9}], "agreement": {"margin": 0.7, "all methods": {"on_each_member's_sign": {"agree": 4, "disagree": 0}, "on_each_pair's_order": {"agree": 5, "disagree": 0, "too_close_to_tell": 1}}, "DD-r²SCAN against HSE06": {"on_each_member's_sign": {"agree": 4, "disagree": 0}, "on_each_pair's_order": {"agree": 5, "disagree": 0, "too_close_to_tell": 1}, "mean_difference": 1.55, "mean_absolute_difference_as_percent_of_the_mean_size": 17.4, "mean_absolute_difference_in_changes_between_members_as_percent_of_their_mean_size": 14.2}, "r²SCAN against HSE06": {"on_each_member's_sign": {"agree": 4, "disagree": 0}, "on_each_pair's_order": {"agree": 5, "disagree": 0, "too_close_to_tell": 1}, "mean_difference": 1.18, "mean_absolute_difference_as_percent_of_the_mean_size": 13.2, "mean_absolute_difference_in_changes_between_members_as_percent_of_their_mean_size": 8.0}}}]}